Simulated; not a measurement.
{"title": "Electromigration barriers: the Zr interstitial in Zr4Al3", "crystal": {"formula": "Zr4Al3", "structure": "space group P6/mmm", "space group": "P6/mmm (191)", "r²SCAN conventional cell's edges in Å, and its angles": [5.443, 5.443, 5.382, 90.0, 90.0, 120.0]}, "method": "Plane-wave PAW DFT in our DFT code, in a periodic cell of 112 sites, at the perfect crystal's lattice at 0 K, with no spin–orbit coupling or zero-point energy. The learned potential PET-MAD proposed the starting structures, and gives none of the values. Structures and vibrations are r²SCAN's, without spin, with 0.25 eV of Gaussian smearing and k-points about 0.19 Å⁻¹ apart. Energies are single points on an interpolated mesh that is three times as fine, extrapolated from 0.15 eV of smearing to none, each with a search for lower electronic and magnetic states at 0.33 Å⁻¹. PBEsol and RPBE take those structures, scaled to their own volumes of the crystal. The smooth cutoff's middle is 360 eV in r²SCAN and 360 eV in the others. Each energy is corrected to zero pressure, by r²SCAN's stress and bulk modulus. The vibrations of form 2, form 3, the saddle of hop 2 and the saddle of hop 4 were run separately, in 78 minutes on an H100, and aren't among its listed runs.", "lab_check": "This method missed its lab check. The main method differed from the measured values of 12 energies of vacancies' formation and migration by 12% on average; 5 elements' activation energies of self-diffusion by 3% on average; 5 elements' diffusion coefficients at high temperatures by a factor of 6.9 on average (all too low); 7 tracers' activation energies in compounds by 27% on average (5 too high); and 4 tracers' diffusion coefficients in compounds by a factor of 110 on average (all too low). Those are in Al, Co, Cu, Mo, MoSi2, Ni2Si, Ni3Al, NiAl, TiAl and W, and we found no firm value for Ru, Rh or Ir. Only the compounds' tracers were outside our limits. Compounds were taken as exactly stoichiometric, though a slight excess of one element can move their energies by more than these misses.", "our_tests": "In r²SCAN, in five or six crystals of high symmetry, cells of over twice the size moved 24 single defects' formation energies by 2% on average (0.13 eV at most), and 10 vacancies' barriers by 2% (0.08 eV). One of those cells' 9 searches for an interstitial missed its lowest form, by 0.2 eV. Denser k-points moved such energies by under 1% on average, and prefactors by up to threefold. A second search, on another potential, repeated 20 of 20 defects' barriers, and VASP's single points differed on 13 by under 1% on average (0.04 eV at most). A search can still miss a lower form or route. ", "about": "As this defect travels it carries 1 Zr atom with it. A migration barrier is the highest saddle of the lowest route found on which the defect advances without end, over the lowest form that has the same atoms, which needn't lie on that route. How much it carries depends on its number too, so the activation energy adds its formation energy, with atoms taken from or given to the bulk. That is an effective energy at 300 °C, with the chemical potentials that the bulk's single defects set at the exact composition. Rates are from classical harmonic transition-state theory, with the forms in equilibrium with each other, and are poor for barriers under about 0.15 eV. All methods use r²SCAN's vibrations of all the free atoms, in which any mode under 1.0 THz counts as that, but for a saddle's unstable one. Diffusion is that of a walk on the listed hops. A hop with no prefactor of its own takes that of r²SCAN's limiting one, and a form with no vibrations of its own takes the entropy of r²SCAN's lowest. The walk's count of parallel paths can be threefold off. The temperatures stand for a working chip, an accelerated test and the hottest step in making its wiring, at zero pressure. The current's force isn't calculated here. Lengths are in Å, volumes in Å³, charges in e and moments in μB. Directions have three indices. Bader charges are rough, and are left out where the program found their basins unstable. In r²SCAN the Zr interstitial rests at 0 K as Zr on Al's site and Al interstitial, which is 0.22 eV lower, and its barrier counts from there.", "search": {"about": "The potential tried the extra atom's hops, alone and in exchange with a neighbour. The defect could have at most two further misplaced atoms or empty sites, within about 5 Å. It sought no saddle over 7 eV. r²SCAN screened the likely hops by single points, and refined the lowest routes by climbing-image elastic bands.", "on the potential": {"forms": 8, "elastic bands": 678}, "in r²SCAN": {"single points": 27, "relaxations": 8, "elastic bands": 10}}, "effective formation energy of its lowest form, eV": {"r²SCAN": 4.98, "PBEsol": 4.66, "RPBE": 4.56, "spread": "0.42 eV, or 9% of their mean size"}, "binding energy of form 1 against its parts far apart (Zr on Al's site and Al interstitial), in eV, positive if bound": {"r²SCAN": 0.92, "PBEsol": 0.83, "RPBE": 0.81}, "supercell": [[5.443, -9.4276, 0.0], [-5.443, -9.4276, 0.0], [0.0, 0.0, -21.5278]], "perfect crystal, in r²SCAN": {"Al": {"mean Bader charge": -0.84, "mean Bader volume": 20.6}, "Zr": {"mean Bader charge": 0.63, "mean Bader volume": 19.05}}, "forms, with energies over each method's lowest": [{"form": 1, "energy, eV": {"r²SCAN": 0.0, "PBEsol": 0.0, "RPBE": 0.0}, "in r²SCAN": {"parts": [{"part": "Zr on Al's site", "neighbours": {"Al": "1 at 2.77, 1 at 2.82, 1 at 2.83, 1 at 2.87, 1 at 3.00", "Zr": "1 at 2.96, 1 at 3.05, 1 at 3.08, 1 at 3.22, 1 at 3.24, 3 at 3.33"}}, {"part": "Al interstitial", "neighbours": {"Al": "1 at 2.51, 1 at 2.55", "Zr": "1 at 2.53, 1 at 2.64, 1 at 2.81, 1 at 2.95, 1 at 2.97, 1 at 3.00, 1 at 3.02"}}], "dumbbell": "Al and Zr share Zr's site, 2.53 Å apart along about ⟨210⟩.", "the parts' distances from each other, from an antisite's lattice site": [3.22], "other atoms far off any site, with that distance": [["Zr", 1.37]], "structure": {"elements, in order": "Al48Zr65", "positions": [[2.8774, -9.4091, -16.2768], [1.4937, -6.9138, -16.3127], [-1.3586, -7.0779, -10.7278], [2.7147, -9.4224, -10.7448], [1.3658, -7.0825, -10.7362], [-1.3655, -7.0735, -5.3762], [2.7144, -9.4319, -5.3779], [1.3536, -7.0762, -5.3771], [-1.3549, -7.0741, -0.0256], [2.7131, -9.4312, -0.0276], [1.3541, -7.0814, -0.0257], [1.3025, -11.7382, -16.1146], [0.016, -4.6913, -16.1517], [-1.3534, -2.3366, -16.1458], [1.3506, -11.7765, -10.7466], [-0.0118, -4.7225, -10.7313], [-1.3867, -2.3558, -10.7446], [1.3569, -11.7879, -5.379], [-0.0082, -4.7192, -5.3754], [-1.3686, -2.3617, -5.3761], [1.3625, -11.7815, -0.0367], [-0.0052, -4.7163, -0.0251], [-1.3644, -2.3607, -0.0258], [1.3879, -2.3634, -16.1199], [0.0266, -14.1565, -16.1934], [-1.4152, -12.0139, -16.5617], [1.3179, -2.3778, -10.6367], [0.0019, -14.1431, -10.7078], [-1.3676, -11.7963, -10.674], [1.3534, -2.3614, -5.3727], [-0.0025, -14.1449, -5.3761], [-1.3644, -11.7884, -5.372], [1.3543, -2.3625, -0.0434], [0.0037, -14.144, -0.0465], [-1.3565, -11.785, -0.0488], [4.1448, -7.048, -16.1787], [-2.9242, -9.4105, -16.5169], [-4.0889, -7.0364, -16.2427], [4.1004, -7.0617, -10.6839], [-2.7354, -9.4348, -10.6648], [-4.0828, -7.0722, -10.7059], [4.077, -7.075, -5.3752], [-2.7262, -9.4294, -5.3704], [-4.0855, -7.0725, -5.3753], [4.0808, -7.0743, -0.0425], [-2.7155, -9.4284, -0.0391], [-4.0806, -7.0678, -0.0394], [0.9657, -8.7824, -14.7169], [-1.1217, -10.2069, -14.659], [-0.0267, -9.4277, -12.17], [0.067, -6.277, -13.3953], [2.9547, -7.7369, -13.3389], [0.0191, -9.421, -9.353], [-0.0076, -9.4322, -6.775], [-0.0071, -6.291, -8.0546], [2.7134, -7.8618, -8.045], [-0.0039, -9.4297, -3.9817], [0.0016, -9.4265, -1.4228], [-0.0054, -6.2886, -2.6987], [2.7172, -7.8611, -2.7041], [0.0009, -9.4355, -20.129], [0.01, -9.4526, -17.4295], [-0.0068, -6.2808, -18.8583], [2.7471, -7.8541, -18.8957], [-2.7403, -4.6297, -14.7477], [-2.7234, -4.7078, -12.148], [2.6587, -10.9502, -13.4703], [-0.0357, -3.1418, -13.4187], [-2.7267, -4.713, -9.3441], [-2.7261, -4.7163, -6.7739], [2.7114, -11.0013, -8.0591], [-0.0122, -3.1501, -8.0396], [-2.7261, -4.7174, -3.9824], [-2.7201, -4.7155, -1.42], [2.7165, -11.0035, -2.7028], [-0.0047, -3.1464, -2.7022], [-2.7157, -4.71, -20.1472], [-2.718, -4.6852, -17.5593], [2.7083, -10.9916, -18.867], [-0.0017, -3.136, -18.8745], [2.812, -4.6464, -14.7362], [2.7078, -4.7333, -12.1076], [-2.9492, -11.1368, -13.1663], [0.0018, -12.6587, -13.3773], [2.7161, -4.7148, -9.3098], [2.7136, -4.7218, -6.7589], [-2.73, -11.0034, -8.0217], [-0.002, -12.5724, -8.0409], [2.716, -4.7182, -3.9851], [2.7192, -4.7181, -1.4366], [-2.7237, -11.0008, -2.707], [0.0, -12.5727, -2.7073], [2.717, -4.7251, -20.2074], [2.7365, -4.7471, -17.6538], [-2.748, -11.0282, -18.9549], [0.0362, -12.5819, -18.9331], [0.0846, 0.0214, -14.7477], [-0.0104, -0.0068, -12.1164], [0.0438, -15.69, -13.4257], [-2.7881, -7.8853, -13.3323], [-0.0095, -0.0067, -9.3103], [-0.0081, -0.0024, -6.7594], [-0.0023, -15.7149, -8.0463], [-2.7246, -7.8591, -8.039], [-0.0048, -0.0034, -3.9837], [-0.0037, -0.0046, -1.4309], [-0.0004, -15.7158, -2.7074], [-2.7236, -7.8583, -2.701], [-0.0026, 0.0026, -20.1961], [-0.0399, -0.0144, -17.6423], [-0.0099, -15.7099, -18.9146], [-2.7177, -7.8211, -18.905], [-1.2949, -7.2395, -15.9512]]}}}, {"form": 2, "energy, eV": {"r²SCAN": 0.19, "PBEsol": 0.19, "RPBE": 0.13}, "in r²SCAN": {"parts": ["Zr on Al's site", {"part": "Al interstitial", "neighbours": {"Al": "1 at 2.34, 1 at 2.66, 1 at 3.09", "Zr": "1 at 2.55, 1 at 2.60, 1 at 2.63, 1 at 2.82"}}], "dumbbell": "Al and Al share Al's site, 2.34 Å apart.", "the parts' distances from each other, from an antisite's lattice site": [2.9], "other atoms far off any site, with that distance": [["Al", 1.01]], "its vibrations' entropy over form 1's, with thermal expansion, in k": 1.4, "its share of these defects at 300 °C": 0.08}}, {"form": 3, "energy, eV": {"r²SCAN": 0.22, "PBEsol": 0.1, "RPBE": 0.34}, "in r²SCAN": {"parts": [{"part": "Zr interstitial", "neighbours": {"Zr": "1 at 2.49, 2 at 2.52, 1 at 3.02", "Al": "1 at 2.56, 2 at 2.91"}}], "other atoms far off any site, with that distance": [["Al", 0.74], ["Zr", 0.65]], "its vibrations' entropy over form 1's, with thermal expansion, in k": -1.1}}, {"form": 4, "energy, eV": {"r²SCAN": 0.3, "PBEsol": 0.23, "RPBE": 0.36}, "in r²SCAN": {"parts": [{"part": "Zr interstitial", "neighbours": {"Zr": "1 at 2.44, 1 at 2.53, 3 at 3.04", "Al": "2 at 2.63"}}], "other atoms far off any site, with that distance": [["Zr", 0.84]]}}], "hops, with energies likewise": [{"hop": 1, "from form": 2, "to form": 2, "moves": ["Al goes 0.95 Å", "Al goes 0.95 Å"], "saddle, eV": {"r²SCAN": 0.27, "PBEsol": 0.25, "RPBE": 0.19}}, {"hop": 2, "from form": 3, "to form": 3, "moves": ["Zr goes 1.78 Å along about ⟨110⟩"], "saddle, eV": {"r²SCAN": 0.34, "PBEsol": 0.25, "RPBE": 0.47}, "r²SCAN Vineyard prefactor from form 1, THz": 2.2}, {"hop": 3, "from form": 3, "to form": 4, "moves": ["Zr goes 0.93 Å"], "saddle, eV": {"r²SCAN": 0.38, "PBEsol": 0.27, "RPBE": 0.44}, "r²SCAN Vineyard prefactor from form 1, THz": 2.1}, {"hop": 4, "from form": 3, "to form": 4, "moves": ["Zr goes 2.22 Å, from off the sites to Zr's site", "Zr goes 2.01 Å along about ⟨12-1⟩, from Zr's site to off the sites"], "saddle, eV": {"r²SCAN": 0.6, "PBEsol": 0.75, "RPBE": 0.71}, "r²SCAN Vineyard prefactor from form 1, THz": 3.6, "note": "To within 0.15 Å, its saddle is also that of this hop in another orientation, and they share its rate in the diffusion."}, {"hop": 5, "from form": 3, "to form": 2, "moves": ["Al goes 2.57 Å, from Al's site to off the sites", "Zr goes 1.88 Å along about ⟨11-2⟩, from off the sites to Al's site"], "saddle, eV": {"r²SCAN": 0.84, "PBEsol": 0.78, "RPBE": 0.81}, "r²SCAN Vineyard prefactor from form 1, THz": 15.0, "note": "To within 0.15 Å, its saddle is also that of hop 6, and they share its rate in the diffusion."}, {"hop": 6, "from form": 3, "to form": 2, "moves": ["Al goes 2.8 Å, from Al's site to off the sites", "Zr goes 1.82 Å along about ⟨11-2⟩, from off the sites to Al's site", "Al goes 1.11 Å, from Al's site to off the sites"], "saddle, eV": {"r²SCAN": 0.84, "PBEsol": 0.78, "RPBE": 0.81}, "r²SCAN Vineyard prefactor from form 1, THz": 15.0, "note": "To within 0.15 Å, its saddle is also that of hop 5, and they share its rate in the diffusion."}], "directions": {"in the basal plane": {"the hops in one period of r²SCAN's route, each in some orientation and sense": [3, 3, 2, 3, 3, 2], "limiting hop": {"r²SCAN": 3, "PBEsol": 3, "RPBE": 2}, "migration barrier, eV": {"r²SCAN": 0.38, "PBEsol": 0.27, "RPBE": 0.47, "spread": "0.20 eV, or 54% of their mean size"}, "form 1 isn't on this route, whose barrier from its own lowest form is, in eV": {"r²SCAN": 0.16, "PBEsol": 0.17, "RPBE": 0.13}, "activation energy, with its formation, eV": {"r²SCAN": 5.35, "PBEsol": 4.93, "RPBE": 5.03, "spread": "0.42 eV, or 8% of their mean size"}, "r²SCAN migration volume": -2.3, "rates": {"r²SCAN unstable mode, i THz": 1.8, "r²SCAN Vineyard prefactor from form 1, in the fixed cell, THz": 2.1, "prefactor with thermal expansion, as used, THz": 1.3, "prefactor in a method with another limiting hop or lowest form, from r²SCAN's vibrations of those, with thermal expansion, as used, THz": {"RPBE": 0.95}, "log10 of the passages over one such saddle each way, per second, over the number of defects in the lowest form": {"100 °C": {"r²SCAN": 7.1, "PBEsol": 8.5, "RPBE": 5.6, "spread": 2.9}, "300 °C": {"r²SCAN": 8.8, "PBEsol": 9.7, "RPBE": 7.8, "spread": 1.9}, "400 °C": {"r²SCAN": 9.3, "PBEsol": 10.1, "RPBE": 8.4, "spread": 1.7}}}, "log10 of the defect's own diffusion coefficient at 300 °C, in cm²/s": {"r²SCAN": -7.3, "PBEsol": -6.4, "RPBE": -8.1}, "limiting saddle, in r²SCAN": {"moving atoms": [{"element": "Zr", "off the straight line": 0.11, "neighbours": {"Zr": "1 at 2.42, 1 at 2.52, 1 at 2.82, 1 at 3.06", "Al": "1 at 2.57, 1 at 2.72"}}], "structure": {"elements, in order": "Al48Zr65", "positions": [[-1.3116, -7.1373, -16.1191], [2.815, -9.5453, -16.4771], [1.3698, -6.8182, -16.8132], [-1.3337, -7.0429, -10.707], [2.7631, -9.4143, -10.6484], [1.3909, -7.0242, -10.6523], [-1.3545, -7.0637, -5.3744], [2.729, -9.423, -5.3689], [1.367, -7.0636, -5.3678], [-1.3875, -7.0895, -0.0559], [2.7044, -9.4507, -0.0511], [1.3417, -7.089, -0.0586], [1.3126, -11.8115, -16.158], [-0.046, -4.718, -16.1449], [-1.3855, -2.3963, -16.1846], [1.3886, -11.7608, -10.7422], [0.0203, -4.6721, -10.6956], [-1.3399, -2.3272, -10.7354], [1.3684, -11.7783, -5.374], [0.0056, -4.7053, -5.3732], [-1.3536, -2.3509, -5.3736], [1.3405, -11.8019, -0.0348], [-0.02, -4.7202, -0.061], [-1.3747, -2.3751, -0.0403], [1.3076, -2.3935, -16.1661], [-0.0412, -14.2002, -16.1523], [-1.4597, -11.9329, -16.2627], [1.3784, -2.3306, -10.7162], [0.0375, -14.1081, -10.7133], [-1.3329, -11.7533, -10.7318], [1.369, -2.3484, -5.3747], [0.0098, -14.1321, -5.3695], [-1.3527, -11.7763, -5.3743], [1.3493, -2.3706, -0.0309], [-0.0146, -14.157, -0.0248], [-1.3734, -11.7975, -0.0261], [3.9899, -7.1243, -16.1222], [-2.8576, -9.4561, -16.2477], [-4.1156, -7.0947, -16.1434], [4.1603, -7.0197, -10.5789], [-2.6836, -9.4069, -10.7349], [-4.0341, -7.0473, -10.7139], [4.0928, -7.063, -5.3657], [-2.713, -9.421, -5.3737], [-4.0721, -7.0636, -5.3698], [4.075, -7.086, -0.0447], [-2.7346, -9.4428, -0.0282], [-4.0984, -7.0848, -0.0271], [0.0913, -9.3845, -12.1101], [-0.0502, -6.1321, -13.3133], [3.0594, -7.7095, -13.0476], [0.0305, -9.4002, -9.3331], [0.0096, -9.4194, -6.7682], [0.0182, -6.2649, -8.029], [2.7399, -7.8372, -8.0066], [0.0009, -9.4281, -3.9838], [-0.0104, -9.4391, -1.4164], [-0.0056, -6.2907, -2.7129], [2.7157, -7.8629, -2.708], [-0.0254, -9.4483, -20.1436], [0.0246, -9.4157, -17.5092], [-0.1078, -6.2681, -19.01], [2.7427, -7.913, -18.9731], [-2.7504, -4.7164, -14.7532], [-2.6952, -4.6808, -12.1483], [2.6944, -10.9463, -13.455], [-0.0133, -3.1135, -13.4404], [-2.6909, -4.6823, -9.3307], [-2.709, -4.7016, -6.7652], [2.7403, -10.9833, -8.0399], [0.0179, -3.1235, -8.0439], [-2.7182, -4.7105, -3.9823], [-2.7368, -4.7239, -1.4263], [2.7164, -11.0031, -2.7047], [-0.0052, -3.1467, -2.7067], [-2.7566, -4.7346, -20.152], [-2.7482, -4.7649, -17.5645], [2.6929, -11.0547, -18.9184], [-0.0198, -3.1675, -18.8947], [2.6302, -4.8395, -14.7476], [2.7416, -4.65, -12.108], [-2.7788, -11.0285, -13.4104], [-0.0049, -12.6179, -13.4212], [2.7494, -4.673, -9.3116], [2.7353, -4.6977, -6.7573], [-2.7041, -10.9791, -8.0495], [0.0232, -12.5501, -8.0459], [2.7253, -4.7081, -3.9844], [2.7146, -4.722, -1.4327], [-2.7245, -11.001, -2.7032], [-0.0023, -12.5734, -2.7005], [2.7012, -4.7337, -20.2022], [2.7503, -4.6357, -17.6423], [-2.7423, -11.0181, -18.8775], [-0.0169, -12.6017, -18.8762], [-0.0822, -0.0086, -14.7408], [0.0704, 0.0155, -12.1187], [0.0712, -15.6796, -13.3982], [-2.6967, -7.8503, -13.4235], [0.0333, 0.0184, -9.3158], [0.0149, 0.0086, -6.7578], [0.0315, -15.6874, -8.0261], [-2.6988, -7.8383, -8.0443], [0.0038, 0.0029, -3.9818], [-0.0065, -0.0125, -1.4281], [-0.0024, -15.7173, -2.7003], [-2.7244, -7.8606, -2.7023], [-0.0127, -0.0271, -20.1798], [0.0103, -0.0259, -17.6055], [-0.0227, -15.7394, -18.872], [-2.7463, -7.8775, -18.8763], [1.3142, -8.2033, -14.6498], [-0.5679, -9.8768, -14.7553]]}}}, "along c": {"the hops in one period of r²SCAN's route, each in some orientation and sense": [6, 1, 6, 3, 4], "limiting hop": {"r²SCAN": 6, "PBEsol": 6, "RPBE": 6}, "migration barrier, eV": {"r²SCAN": 0.84, "PBEsol": 0.78, "RPBE": 0.81, "spread": "0.06 eV, or 8% of their mean size"}, "form 1 isn't on this route, whose barrier from its own lowest form is, in eV": {"r²SCAN": 0.65, "PBEsol": 0.68, "RPBE": 0.68}, "each method's limiting saddle over the plain Zr interstitial, eV": {"r²SCAN": 0.62, "PBEsol": 0.68, "RPBE": 0.46}, "activation energy, with its formation, eV": {"r²SCAN": 5.81, "PBEsol": 5.44, "RPBE": 5.36, "spread": "0.45 eV, or 8% of their mean size"}, "r²SCAN migration volume": 1.3, "rates": {"r²SCAN unstable mode, i THz": 2.0, "r²SCAN Vineyard prefactor from form 1, in the fixed cell, THz": 15.0, "prefactor with thermal expansion, as used, THz": 19.0, "log10 of the passages over one such saddle each way, per second, over the number of defects in the lowest form": {"100 °C": {"r²SCAN": 2.0, "PBEsol": 2.8, "RPBE": 2.4, "spread": 0.8}, "300 °C": {"r²SCAN": 5.9, "PBEsol": 6.5, "RPBE": 6.2, "spread": 0.6}, "400 °C": {"r²SCAN": 7.0, "PBEsol": 7.5, "RPBE": 7.2, "spread": 0.5}}}, "log10 of the defect's own diffusion coefficient at 300 °C, in cm²/s": {"r²SCAN": -9.3, "PBEsol": -9.0, "RPBE": -9.2}, "limiting saddle, in r²SCAN": {"moving atoms": [{"element": "Al", "off the straight line": 0.79, "neighbours": {"Zr": "1 at 2.44, 1 at 2.46, 1 at 2.56, 1 at 2.75, 1 at 2.90", "Al": "1 at 2.58"}, "Bader charge": -0.86, "Bader volume": 19.3}, {"element": "Zr", "off the straight line": 0.47, "neighbours": {"Al": "1 at 2.56, 1 at 2.74, 2 at 2.83, 1 at 2.94", "Zr": "1 at 2.82, 1 at 2.85, 1 at 2.88, 1 at 3.07, 1 at 3.15"}, "Bader charge": -0.05, "Bader volume": 20.1, "moment": 0.35}, {"element": "Al", "off the straight line": 0.06, "neighbours": {"Al": "1 at 2.58, 1 at 2.67, 1 at 2.73, 1 at 2.76", "Zr": "1 at 2.94, 1 at 2.96, 1 at 3.02, 1 at 3.06, 1 at 3.08, 1 at 3.12, 1 at 3.21"}, "Bader charge": -0.53, "Bader volume": 18.8}], "structure": {"elements, in order": "Al48Zr65", "positions": [[-1.3943, -7.126, -16.2167], [2.7518, -9.4706, -15.9544], [1.3343, -8.2572, -17.7323], [-1.3887, -7.0999, -10.6855], [2.7105, -9.4681, -10.6916], [1.3458, -7.0994, -10.6777], [-1.3465, -7.0698, -5.3699], [2.7328, -9.4281, -5.376], [1.3717, -7.0701, -5.3741], [-1.3183, -7.0517, -0.0132], [2.7683, -9.3972, -0.0534], [1.4116, -7.0361, -0.0219], [1.3173, -11.8199, -16.1336], [-0.0814, -4.6822, -16.2243], [-1.4015, -2.3685, -16.1353], [1.3471, -11.815, -10.7233], [-0.0154, -4.7283, -10.6917], [-1.371, -2.3861, -10.7236], [1.3743, -11.7811, -5.371], [0.012, -4.711, -5.3711], [-1.3478, -2.3559, -5.3721], [1.3924, -11.7407, 0.0063], [0.0311, -4.6856, -0.0223], [-1.3337, -2.3267, -0.0087], [1.303, -2.3858, -16.1377], [-0.003, -14.1785, -16.1274], [-1.4615, -11.9379, -16.067], [1.3492, -2.3813, -10.7292], [-0.0108, -14.1651, -10.7303], [-1.3738, -11.8102, -10.7254], [1.3749, -2.3539, -5.3729], [0.0165, -14.1359, -5.3778], [-1.3453, -11.7802, -5.3721], [1.3904, -2.3397, -0.0388], [0.0474, -14.0975, -0.0397], [-1.323, -11.7503, -0.0155], [4.1046, -7.1149, -16.1886], [-2.883, -9.4581, -16.033], [-4.1012, -7.0806, -16.1186], [4.0798, -7.0929, -10.7008], [-2.7376, -9.454, -10.7254], [-4.0968, -7.0939, -10.7305], [4.0979, -7.068, -5.3817], [-2.7057, -9.4255, -5.3724], [-4.0649, -7.0683, -5.3776], [4.1714, -7.0106, -0.1998], [-2.6685, -9.4102, -0.0178], [-4.023, -7.0433, -0.046], [-0.0221, -9.4638, -12.1153], [-0.1434, -6.284, -13.2432], [2.7753, -7.9675, -13.2712], [-0.0077, -9.4528, -9.3339], [0.0062, -9.4329, -6.7664], [-0.0014, -6.2975, -8.0316], [2.7227, -7.8702, -8.0374], [0.0165, -9.4219, -3.9698], [0.0559, -9.3894, -1.3883], [0.0286, -6.2703, -2.6988], [2.7403, -7.8443, -2.7323], [0.059, -9.3836, -20.0789], [-0.5567, -9.7998, -17.4568], [-0.0661, -6.1922, -18.8862], [3.2149, -7.6756, -19.1767], [-2.7334, -4.7468, -14.7163], [-2.7392, -4.7465, -12.1306], [2.695, -11.0592, -13.382], [-0.0176, -3.1834, -13.4166], [-2.7336, -4.7324, -9.3215], [-2.7126, -4.7163, -6.7629], [2.7216, -11.0109, -8.0444], [-0.0009, -3.155, -8.0456], [-2.6999, -4.7051, -3.9767], [-2.6799, -4.6811, -1.4146], [2.748, -10.9813, -2.6964], [0.0264, -3.1273, -2.7007], [-2.6942, -4.6687, -20.1452], [-2.7646, -4.6974, -17.5581], [2.7091, -10.9084, -18.8285], [-0.0127, -3.1235, -18.8562], [2.7768, -4.6108, -14.666], [2.7008, -4.7473, -12.0889], [-2.7479, -11.0348, -13.4106], [-0.0234, -12.6008, -13.4153], [2.7156, -4.7312, -9.3235], [2.7308, -4.7144, -6.7636], [-2.7218, -11.0095, -8.0465], [0.0024, -12.582, -8.0485], [2.7406, -4.7028, -3.9866], [2.7559, -4.6741, -1.4364], [-2.6937, -10.9811, -2.6962], [0.0332, -12.5485, -2.6973], [2.7597, -4.6553, -20.1621], [2.6571, -4.8469, -17.5432], [-2.7694, -11.0412, -18.8747], [0.0003, -12.5767, -18.8541], [-0.0124, -0.0269, -14.6873], [-0.0162, -0.0326, -12.113], [-0.0288, -15.7373, -13.4132], [-2.7453, -7.892, -13.3995], [-0.003, -0.0229, -9.322], [0.0093, -0.0029, -6.7651], [0.0012, -15.725, -8.0492], [-2.7209, -7.8672, -8.0458], [0.02, 0.0056, -3.9885], [0.0495, 0.0141, -1.4354], [0.0395, -15.6891, -2.7217], [-2.6851, -7.84, -2.6997], [0.0922, -0.0056, -20.1687], [-0.015, -0.0266, -17.5564], [0.1031, -15.6575, -18.8891], [-2.7272, -7.8545, -18.863], [1.3572, -6.9158, -15.548], [-0.0477, -9.5158, -14.7286]]}}}}, "for reference, copper's vacancy, calculated alike": {"migration barrier, eV": {"r²SCAN": 0.81, "PBEsol": 0.82, "RPBE": 0.69}, "activation energy, with its formation, eV": {"r²SCAN": 1.96, "PBEsol": 2.07, "RPBE": 1.68}}, "doubts": ["Some of these results are doubtful; see the notes after them."], "notes_on_the_results": {"doubts": ["The potential's search left paths untried or unsettled that might be lower."]}, "run_times": ["r²SCAN relaxation of the crystal, and its stresses in each functional, in our DFT code (7 atoms): 95 s on 16 vCPUs (AMD EPYC).", "r²SCAN relaxation in our DFT code (112 atoms): 14 s on 16 vCPUs (AMD EPYC).", "r²SCAN single point, with a search for lower electronic states, in our DFT code (112 atoms): 435 s on 16 vCPUs (AMD EPYC).", "PBEsol single point, with a search for lower electronic states, in our DFT code (112 atoms): 233 s on 16 vCPUs (AMD EPYC).", "RPBE single point, with a search for lower electronic states, in our DFT code (112 atoms): 286 s on 16 vCPUs (AMD EPYC).", "r²SCAN vibrations in our DFT code, 6 runs (112 to 113 atoms): 16 to 1,531 s each on one H200.", "search for forms and paths on a learned potential (113 atoms): 10,348 s on 16 vCPUs (AMD EPYC).", "r²SCAN single points on proposed structures in our DFT code, 5 runs (113 atoms): 12 to 26 s each on one H200.", "r²SCAN relaxation in our DFT code, 8 runs (113 atoms): 10 to 15 s each on one H200.", "r²SCAN climbing-image elastic band in our DFT code, 10 runs (113 atoms): 29 to 65 s each on one H200.", "r²SCAN single point, with a search for lower electronic states, in our DFT code, 10 runs (113 atoms): 20 to 53 s each on one H200.", "PBEsol single point, with a search for lower electronic states, in our DFT code, 10 runs (113 atoms): 14 to 24 s each on one H200.", "RPBE single point, with a search for lower electronic states, in our DFT code, 10 runs (113 atoms): 14 to 17 s each on one H200."]}